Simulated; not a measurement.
{"formula": "Fr6Be8O11", "space_group": "P-1", "property": "Bader charges", "method": {"name": "r²SCAN, with Bader's analysis of the density", "program": "our DFT code", "known_error": "In our tests on over 100 crystals, our DFT code's and VASP's mean charges of an element differed by 0.01 e in the median, and by about 0.3 e at most, in perchlorates, where our DFT code's match a calculation with all the electrons."}, "notes": ["Sites are numbered by element in the order of the structure's list, and are given only where an element's atoms differ by 0.05 e or more.", "A Bader charge is not an oxidation state: in a salt it's usually smaller, and in an alloy it also counts how the atoms share the space.", "Our own script averages the atoms' charges, and gives any maximum of the density on a bond between two like atoms of a non-metal or metalloid to those atoms.", "The values leave out spin–orbit coupling.", "The remaining notes are on the crystal's structure and ground state.", "Nearly all the compounds of Fr from which the hull is built are copies of like elements' compounds, so a missing competing phase is likelier than usual.", "The gap in r²SCAN is typically 20 to 30% too narrow, by our tests."], "structure": {"cell": {"a": 6.602, "b": 7.252, "c": 9.524, "alpha": 99.24, "beta": 104.83, "gamma": 93.15}, "sites": [["Fr", "2i", 0.0341, 0.7549, 0.4022], ["Fr", "2i", 0.2482, 0.3764, 0.0247], ["Fr", "2i", 0.2544, 0.8224, 0.8052], ["Be", "2i", 0.1734, 0.9706, 0.1415], ["Be", "2i", 0.4144, 0.1091, 0.4284], ["Be", "2i", 0.4892, 0.7871, 0.2666], ["Be", "2i", 0.4705, 0.4716, 0.5931], ["O", "1a", 0, 0, 0], ["O", "2i", 0.1963, 0.0828, 0.2981], ["O", "2i", 0.3245, 0.8141, 0.1259], ["O", "2i", 0.4172, 0.054, 0.5982], ["O", "2i", 0.4306, 0.4134, 0.7286], ["O", "2i", 0.4789, 0.6634, 0.5388]], "relaxed_in": "r²SCAN", "starting_structure": "a guess, made by putting other elements into another crystal's structure, with its cell estimated from like compounds, by learned potentials and a fit to DFT's volumes"}, "values": {"mean_charges_e": {"Fr": 0.84, "Be": 1.74, "O": -1.72}, "charges_of_unlike_sites_e": {"O1": -1.71, "O2": -1.7, "O3": -1.71, "O4": -1.74, "O5": -1.72, "O6": -1.75}, "mean_basin_volumes_Å3": {"Fr": 37.3, "Be": 1.6, "O": 17.8}}, "ground_state": {"method": "r²SCAN", "program": "our DFT code", "energy_above_hull_meV_per_atom": 34, "magnetic_order": "none"}, "run_times": {"this_property": ["Our DFT code, r²SCAN single point with Bader charges (25 atoms, 96 k-points): 14 s on 16 vCPUs (AMD EPYC)."]}}